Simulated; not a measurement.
{"series": "Selective deposition: Si(NCO)₄ [tetrakis(isocyanato)silane] on a layer of SiMe₃(NMe₂) [(dimethylamino)trimethylsilane] on each surface", "what_changes": "the surface", "about": "These values are gathered from the members' own records, and the series may have further members that aren't given here. A pair of members is compared in the methods that have both. The methods disagree on it if two put it in opposite orders, each by more than any stated margin, and it's otherwise too close to tell if one is within that margin. Signs are counted likewise. A percentage is null where the mean size is within the margin. Agreement between methods doesn't show that they're right.", "quantities": [{"quantity": "the whole precursor's adsorption energy on the full layer, in eV", "methods_and_checks": ["Plane-wave PAW DFT on slabs in the DFT code. Learned potentials proposed the structures, r²SCAN+rVV10 converged them, and any other method is a single point on those. Energies have no zero-point terms. Each member has the fastest of its searched reactions, by transition-state theory at 250 °C and 10 Pa, so the sort can change along the series. A product can fall back until its by-product leaves, or until a further step uses it up, which is assumed to take a second. An H atom that splits off an arriving molecule on a metal is assumed not to return. The layer is one packing in a small periodic cell, on an ideal slab, and a missing molecule repeats in every cell. A real layer has a range of gaps, and boundaries and dirt, and can spread aside to make room. A co-reactant can also change it, as by hydrolysing a silane's remaining ligands. So these numbers don't say whether a real film grows. No barrier in a layer has been checked against a measurement. Forty cases on layers were searched again, from another seed and with twice the effort. In r²SCAN+rVV10, 76 bound states moved by 0.06 eV on average (5% of the binding), and three were lower by 0.2 to 0.9 eV. 126 reactions' tops moved by 0.15 eV (13% of their mean distance from the gas's level): 12 were lower by 0.2 to 1.3 eV, and 14 higher by 0.2 to 1.0. So the fastest rate at 250 °C moved over a hundredfold on 17 of 75 faces. Both searches share their potentials and their rules for sites, and can miss the same path. These are calculated steps on ideal slabs, and no forecast of whether or where a film grows, even where the methods agree. A rule that we built on such steps called 22 of 50 published cases of selective deposition rightly (44%), where always saying “no selectivity” gets 25."], "members": [{"member": "amorphous SiO₂ with 4.1 OH per nm²", "r²SCAN+rVV10": -0.79, "rev-vdW-DF2": -0.6, "optB88-vdW": -0.97, "HSE06-D3(BJ)": -0.77, "ωB97M-V": -0.87}, {"member": "bare Mo(110)", "note": "It binds more strongly beyond a barrier to its entry.", "r²SCAN+rVV10": -0.62, "rev-vdW-DF2": -0.5, "optB88-vdW": -0.75}, {"member": "methylated amorphous SiO₂ (a model of SiOCH), with 2.8 Si–CH₃ and 1.4 OH per nm²", "r²SCAN+rVV10": -0.77, "rev-vdW-DF2": -0.65, "optB88-vdW": -0.97, "HSE06-D3(BJ)": -0.85, "ωB97M-V": -0.82}]}, {"quantity": "the energy of the fastest reaction's top on the full layer, from the reactants, in eV"}, {"quantity": "the whole precursor's adsorption energy on the layer with one molecule missing, in eV", "methods_and_checks": ["Plane-wave PAW DFT on slabs in the DFT code. Learned potentials proposed the structures, r²SCAN+rVV10 converged them, and any other method is a single point on those. Energies have no zero-point terms. Each member has the fastest of its searched reactions, by transition-state theory at 250 °C and 10 Pa, so the sort can change along the series. A product can fall back until its by-product leaves, or until a further step uses it up, which is assumed to take a second. An H atom that splits off an arriving molecule on a metal is assumed not to return. The layer is one packing in a small periodic cell, on an ideal slab, and a missing molecule repeats in every cell. A real layer has a range of gaps, and boundaries and dirt, and can spread aside to make room. A co-reactant can also change it, as by hydrolysing a silane's remaining ligands. So these numbers don't say whether a real film grows. No barrier in a layer has been checked against a measurement. Forty cases on layers were searched again, from another seed and with twice the effort. In r²SCAN+rVV10, 76 bound states moved by 0.06 eV on average (5% of the binding), and three were lower by 0.2 to 0.9 eV. 126 reactions' tops moved by 0.15 eV (13% of their mean distance from the gas's level): 12 were lower by 0.2 to 1.3 eV, and 14 higher by 0.2 to 1.0. So the fastest rate at 250 °C moved over a hundredfold on 17 of 75 faces. Both searches share their potentials and their rules for sites, and can miss the same path. These are calculated steps on ideal slabs, and no forecast of whether or where a film grows, even where the methods agree. A rule that we built on such steps called 22 of 50 published cases of selective deposition rightly (44%), where always saying “no selectivity” gets 25."], "members": [{"member": "amorphous SiO₂ with 4.1 OH per nm²", "r²SCAN+rVV10": -0.92, "rev-vdW-DF2": -0.74, "optB88-vdW": -1.1, "HSE06-D3(BJ)": -0.92, "ωB97M-V": -0.97}, {"member": "bare Mo(110)", "r²SCAN+rVV10": -5.28, "rev-vdW-DF2": -4.77, "optB88-vdW": -4.64}]}, {"quantity": "the energy of the fastest reaction's top on the layer with one molecule missing, from the reactants, in eV"}]}